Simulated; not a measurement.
{"material": "amorphous Si₅₈Ta₂₈Al₁₄ oxynitride with 22% N", "family": "silicate, aluminate and oxynitride glasses", "design": {"Al": 14, "Mg": 0, "Sr": 0, "La": 0, "Y": 0, "Sc": 0, "Ta": 28, "Ti": 0, "nitrogen": 22}, "nominal_atomic_percent": {"Si": 20.25, "Ta": 9.77, "Al": 4.89, "O": 50.77, "N": 14.32}, "method": "One small cell of this glass, which a learned potential quenched from the melt. r²SCAN in the DFT code relaxed the atoms without spin, in a cell whose volume the potential had set, and HSE06 was run on the result. A gap lies between a cell's highest filled and lowest empty levels at Γ, so tail and defect states count. The formation energy is from the elements' crystals and O₂ and N₂ molecules, with no correction. The quench is many orders of magnitude faster than any real melt's, and the glass has no hydrogen or pores, so a deposited film may be denser or lighter. This composition may crystallise, unmix or lose nitrogen when it is really melted.", "check_against_measurements": "None of these values has been checked against measurements.", "atoms_in_the_cell": {"Al": 4, "N": 12, "O": 42, "Si": 17, "Ta": 8}, "shows_crystalline_order": false, "formation_energy_ev_per_atom": -2.452, "r2scan_gap_ev": 2.042, "hse06_gap_ev": 2.991, "relaxation": {"converged": true, "steps": 12, "energy_change_ev": -0.287, "largest_force_left_ev_per_angstrom": 0.04}, "structure_from_the_learned_potential": {"cubic_cell_side_angstrom": 10.587, "positions_angstrom": {"Al": [[1.907, 7.891, 6.328], [3.014, 5.092, 2.934], [8.809, 0.93, 7.628], [10.462, 9.9, 5.077]], "N": [[10.187, 8.928, 9.265], [1.261, 0.613, 5.113], [10.326, 1.757, 8.253], [3.85, 10.42, 4.085], [1.59, 3.257, 6.592], [8.394, 5.694, 0.309], [2.198, 1.308, 2.173], [3.652, 2.069, 10.499], [3.701, 8.006, 5.833], [2.784, 0.886, 8.078], [5.234, 3.063, 2.555], [1.928, 10.176, 10.393]], "O": [[4.096, 5.407, 6.486], [0.69, 8.308, 5.047], [5.014, 8.154, 2.049], [9.895, 10.193, 1.039], [9.188, 4.369, 6.198], [7.852, 10.147, 8.322], [1.798, 9.048, 7.653], [0.677, 8.032, 1.058], [9.346, 2.337, 4.696], [9.648, 10.085, 6.711], [2.0, 6.488, 3.051], [5.837, 8.893, 4.36], [4.091, 3.16, 7.915], [6.151, 4.078, 10.453], [6.308, 7.972, 8.634], [4.679, 2.444, 5.239], [4.371, 5.559, 1.747], [5.287, 10.04, 6.562], [9.455, 9.868, 3.654], [2.549, 3.955, 1.588], [5.479, 1.016, 8.845], [8.528, 7.642, 7.39], [6.807, 6.341, 2.66], [7.283, 5.437, 8.435], [8.636, 4.067, 2.77], [1.603, 9.555, 2.976], [7.36, 9.894, 1.966], [6.312, 0.962, 3.695], [0.515, 2.705, 0.242], [6.959, 3.411, 4.759], [4.404, 10.543, 1.316], [4.692, 6.231, 4.083], [0.385, 3.141, 2.82], [9.696, 6.932, 3.026], [2.845, 4.202, 4.398], [1.232, 6.263, 6.71], [8.837, 1.511, 2.27], [8.605, 3.32, 9.685], [0.207, 4.39, 8.815], [7.842, 2.076, 6.833], [4.087, 9.312, 9.039], [6.252, 6.759, 6.301]], "Si": [[8.255, 3.086, 5.67], [5.247, 6.688, 2.602], [2.276, 0.301, 3.659], [3.014, 0.636, 0.784], [1.413, 2.742, 1.639], [9.157, 9.01, 8.043], [10.201, 2.986, 9.484], [2.563, 9.889, 8.8], [0.346, 9.341, 0.09], [4.03, 1.844, 8.835], [4.53, 9.382, 5.234], [4.732, 6.663, 5.682], [5.804, 2.461, 4.028], [9.452, 2.711, 3.12], [8.864, 10.461, 2.259], [7.604, 4.642, 9.853], [7.094, 6.878, 7.7]], "Ta": [[5.764, 9.803, 8.307], [0.334, 4.691, 6.981], [8.484, 5.802, 2.119], [4.632, 3.607, 0.958], [5.558, 9.982, 2.751], [0.807, 7.851, 2.945], [3.521, 3.673, 6.058], [1.25, 1.384, 6.959]]}}, "structure_relaxed_by_dft": {"cubic_cell_side_angstrom": 10.587, "positions_angstrom": {"Al": [[1.909, 7.865, 6.332], [2.839, 5.07, 2.872], [8.771, 0.958, 7.595], [10.476, 9.858, 5.09]], "N": [[10.223, 8.997, 9.247], [1.26, 0.572, 5.111], [10.314, 1.778, 8.206], [3.876, 10.45, 4.113], [1.621, 3.229, 6.573], [8.521, 5.647, 0.279], [2.171, 1.259, 2.162], [3.65, 2.073, 10.52], [3.707, 7.996, 5.835], [2.755, 0.914, 8.064], [5.212, 3.087, 2.52], [1.957, 10.18, 10.388]], "O": [[4.175, 5.414, 6.488], [0.681, 8.273, 5.088], [4.962, 8.166, 2.121], [9.928, 10.223, 1.015], [9.193, 4.38, 6.239], [7.851, 10.18, 8.32], [1.816, 9.063, 7.622], [0.684, 8.057, 1.052], [9.336, 2.364, 4.721], [9.647, 10.115, 6.699], [1.877, 6.479, 3.088], [5.863, 8.936, 4.418], [4.089, 3.189, 7.914], [6.148, 4.135, 10.477], [6.342, 8.007, 8.669], [4.697, 2.488, 5.208], [4.227, 5.587, 1.781], [5.279, 10.057, 6.596], [9.6, 9.732, 3.577], [2.471, 3.916, 1.55], [5.45, 1.054, 8.841], [8.556, 7.666, 7.428], [6.71, 6.244, 2.442], [7.305, 5.457, 8.45], [8.611, 4.001, 2.738], [1.713, 9.474, 3.017], [7.403, 9.832, 2.025], [6.344, 1.012, 3.663], [0.463, 2.642, 0.238], [6.959, 3.47, 4.735], [4.438, 10.571, 1.362], [4.82, 6.256, 4.128], [0.387, 3.1, 2.835], [9.621, 6.943, 2.94], [2.877, 4.252, 4.388], [1.233, 6.208, 6.749], [8.865, 1.442, 2.341], [8.568, 3.278, 9.643], [0.196, 4.386, 8.846], [7.795, 2.11, 6.815], [4.075, 9.32, 9.009], [6.295, 6.803, 6.346]], "Si": [[8.24, 3.122, 5.668], [5.183, 6.675, 2.602], [2.286, 0.267, 3.67], [3.044, 0.622, 0.795], [1.373, 2.677, 1.629], [9.162, 9.044, 8.064], [10.171, 2.963, 9.483], [2.554, 9.89, 8.785], [0.37, 9.365, 0.076], [4.013, 1.884, 8.843], [4.523, 9.392, 5.252], [4.797, 6.698, 5.697], [5.83, 2.484, 4.004], [9.445, 2.686, 3.136], [8.912, 10.408, 2.25], [7.626, 4.65, 9.864], [7.121, 6.917, 7.747]], "Ta": [[5.754, 9.827, 8.333], [0.341, 4.639, 7.015], [8.444, 5.751, 2.088], [4.604, 3.65, 0.946], [5.588, 9.957, 2.778], [0.724, 7.877, 2.927], [3.572, 3.717, 6.045], [1.239, 1.37, 6.943]]}}, "run_times": ["a learned potential's quench at 7 K/ps in LAMMPS, 4 melts to a run, 4 runs (398 to 401 atoms): 2,659 to 3,710 s each on 4 vCPUs (AMD EPYC, Intel Xeon).", "a learned potential's quench of 6 small cells in LAMMPS (83 atoms): 205 s on 4 vCPUs (AMD EPYC).", "r²SCAN relaxation, 6 runs (80 to 83 atoms): 44 to 97 s each on 16 vCPUs (Intel Xeon).", "r²SCAN single point, 6 runs (80 to 83 atoms): 6 to 22 s each on 16 vCPUs (Intel Xeon).", "HSE06 single point, 6 runs (80 to 83 atoms): 16 to 48 s each on 16 vCPUs (Intel Xeon)."]}